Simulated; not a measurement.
{"formula": "Bi4Ir2O11", "space_group": "P-1", "property": "phonon spectrum", "method": {"name": "harmonic phonons by finite displacements in r²SCAN", "program": "The DFT code for the forces and phonopy 4.13 for the interpolation, with our own scripts for the force constants and sums", "known_error": "In our tests on crystals that r²SCAN makes magnetic metals, the highest optical frequency at Γ, without any longitudinal shift, was typically 4% from the measured one and at worst 19% (12 crystals), but it gave a stable ferromagnet (hcp Co) a large imaginary mode in two programs."}, "notes": ["The force constants are from frozen waves at 8 distinct wavevectors, on a superlattice that is at least 13 Å across. The softest waves were calculated again with more k-points.", "The electrons are smeared by 0.15 eV, which weakens any anomaly that comes from the Fermi surface.", "The sums over the modes are given whether or not the crystal survives to each temperature, and leave out anharmonicity, thermal expansion, the electrons' part and the spins' part.", "The k-points can move a metal's low modes far: in our tests a denser mesh raised one by half in one metal, and made a large imaginary one real in another.", "The spectrum is that of this magnetic state, and weak moments that the real metal lacks could hide an instability.", "An instability that the Fermi surface causes between the calculated wavevectors could be missed, as could a weak one to a uniform strain.", "The Debye temperature is that of a Debye spectrum with the same mean frequency, and can lie far from the usual one, which rests on the sound waves.", "The dispersion's lines are in the reciprocal axes of the conventional cell, and run from Γ up to the wave that doubles the primitive cell. A point with * is interpolated, which is least sure for the lowest branches, and can make a real mode imaginary. Only the lowest and the highest modes are listed, and … stands for the rest.", "Wavevectors q are in the reciprocal axes of the conventional cell.", "The vibrations are calculated without spin–orbit coupling, which can shift them with such heavy atoms.", "The remaining notes are on the crystal's structure and ground state.", "The magnetic orders were compared without spin–orbit coupling, which is strong on Ir, and can change which is lowest.", "r²SCAN can choose the wrong magnetic order, or give one to a crystal that really has none."], "caution": "Some of these results are doubtful; see the notes after them.", "structure": {"cell": {"a": 6.568, "b": 7.546, "c": 9.722, "alpha": 79.07, "beta": 88.2, "gamma": 89.99}, "sites": [["Bi", "2i", 0.0145, 0.0482, 0.3258], ["Bi", "2i", 0.1065, 0.5465, 0.3328], ["Bi", "2i", 0.2476, 0.3691, 0.0233], ["Bi", "2i", 0.2502, 0.8706, 0.0231], ["Ir", "2i", 0.4339, 0.2021, 0.69], ["Ir", "2i", 0.4365, 0.6993, 0.6923], ["O", "2i", 0.0398, 0.1009, 0.102], ["O", "2i", 0.0806, 0.6009, 0.1091], ["O", "2i", 0.1387, 0.2386, 0.6663], ["O", "2i", 0.1416, 0.6697, 0.6749], ["O", "2i", 0.267, 0.2801, 0.2622], ["O", "2i", 0.269, 0.8413, 0.2668], ["O", "2i", 0.3393, 0.9492, 0.6969], ["O", "2i", 0.3931, 0.1551, 0.889], ["O", "2i", 0.4045, 0.6505, 0.8951], ["O", "2i", 0.4738, 0.5533, 0.2913], ["O", "2i", 0.5003, 0.7521, 0.5014]], "relaxed_in": "r²SCAN", "starting_structure": "a guess, made by putting other elements into another crystal's structure, and relaxing or resizing it with learned potentials"}, "values": {"has_imaginary_modes": false, "highest_frequency_cm-1": 819, "optical_frequencies_at_gamma_cm-1": [44, 50, 57, 58, 58, 60, 66, 71, 75, 77, 82, 83, 87, 89, 93, 97, 104, 105, 112, 120, 128, 131, 138, 139, 141, 144, 146, 150, 150, 161, 170, 178, 180, 184, 186, 199, 207, 213, 229, 251, 254, 260, 261, 281, 287, 290, 290, 296, 297, 307, 314, 320, 331, 335, 337, 339, 347, 352, 355, 362, 368, 374, 379, 388, 390, 407, 408, 411, 413, 423, 425, 434, 435, 447, 450, 460, 468, 477, 485, 497, 501, 510, 514, 527, 544, 556, 568, 571, 579, 597, 611, 625, 640, 646, 652, 691, 708, 772, 817], "frequencies_at_zone_boundary_cm-1": {"q = (0, 0, 1/2)": [18, 21, 47, 48, 55, 56, 60, 62, 62, 73, 74, 75, 76, 80, 81, 81, 88, 88, 93, 94, 105, 106, 120, 130, 130, 134, 142, 142, 145, 148, 152, 156, 160, 165, 178, 180, 181, 181, 200, 206, 222, 228, 248, 256, 258, 264, 279, 285, 286, 293, 295, 306, 308, 320, 320, 330, 330, 335, 343, 348, 351, 353, 365, 368, 376, 381, 383, 395, 402, 406, 411, 412, 422, 428, 435, 439, 449, 455, 464, 467, 477, 482, 498, 498, 514, 517, 530, 541, 560, 570, 573, 579, 596, 603, 635, 640, 643, 646, 689, 708, 760, 814], "q = (0, 1/2, 0)": [42, 45, 49, 55, 58, 61, 62, 64, 69, 72, 80, 82, 86, 88, 98, 100, 101, 103, 105, 110, 111, 119, 126, 128, 132, 135, 137, 142, 144, 150, 151, 159, 160, 162, 165, 176, 176, 179, 194, 198, 234, 236, 242, 243, 261, 268, 270, 282, 287, 292, 294, 300, 304, 314, 320, 320, 329, 330, 336, 340, 352, 357, 366, 374, 374, 379, 382, 386, 409, 411, 417, 428, 430, 433, 440, 441, 449, 456, 462, 462, 471, 474, 488, 489, 524, 524, 530, 540, 545, 551, 584, 587, 595, 601, 617, 619, 665, 670, 676, 683, 797, 800], "q = (0, 1/2, 1/2)": [43, 44, 51, 54, 59, 63, 64, 68, 71, 71, 75, 77, 87, 91, 93, 96, 99, 102, 104, 108, 110, 112, 124, 131, 131, 133, 138, 140, 150, 151, 156, 159, 162, 162, 168, 174, 178, 180, 188, 194, 232, 243, 243, 249, 257, 259, 270, 275, 288, 291, 293, 296, 310, 311, 320, 321, 324, 336, 338, 344, 355, 362, 367, 374, 374, 378, 385, 394, 405, 407, 411, 411, 435, 437, 441, 446, 449, 457, 463, 464, 466, 474, 487, 490, 519, 530, 536, 543, 549, 561, 576, 583, 598, 607, 614, 614, 666, 670, 677, 682, 788, 793], "q = (1/2, 0, 1/2)": [46, 51, 51, 58, 59, 60, 60, 61, 70, 71, 73, 74, 76, 77, 78, 86, 96, 97, 104, 106, 106, 112, 115, 123, 126, 126, 138, 140, 149, 149, 152, 152, 158, 169, 170, 185, 188, 189, 205, 208, 210, 220, 235, 255, 255, 261, 271, 275, 283, 285, 285, 299, 301, 305, 312, 324, 330, 335, 335, 342, 351, 370, 370, 376, 380, 385, 389, 398, 403, 406, 406, 421, 423, 430, 439, 440, 455, 459, 472, 475, 488, 502, 519, 525, 528, 530, 547, 555, 556, 567, 573, 580, 586, 614, 616, 632, 646, 650, 683, 705, 756, 816], "q = (1/2, 0, 0)": [47, 49, 50, 54, 55, 58, 61, 66, 69, 73, 74, 74, 76, 78, 87, 94, 95, 97, 105, 106, 106, 110, 111, 119, 124, 126, 132, 145, 149, 149, 153, 154, 156, 166, 170, 184, 188, 189, 198, 206, 222, 228, 229, 251, 259, 261, 271, 273, 278, 285, 287, 292, 303, 307, 318, 322, 328, 328, 331, 339, 353, 367, 373, 378, 380, 383, 389, 397, 405, 415, 416, 417, 426, 428, 435, 436, 453, 462, 470, 477, 486, 503, 518, 526, 528, 529, 547, 555, 555, 564, 575, 576, 584, 610, 623, 632, 646, 650, 686, 705, 771, 819], "q = (1/2, 1/2, 1/2)": [52, 57, 59, 63, 65, 66, 70, 70, 71, 74, 78, 78, 83, 85, 87, 91, 94, 96, 106, 108, 113, 114, 124, 136, 137, 140, 144, 148, 149, 150, 153, 154, 157, 160, 165, 168, 183, 184, 196, 200, 220, 235, 238, 246, 251, 261, 270, 273, 278, 279, 292, 293, 307, 310, 314, 328, 330, 332, 342, 347, 356, 363, 372, 376, 377, 382, 392, 393, 406, 409, 418, 425, 425, 426, 438, 444, 458, 462, 468, 474, 483, 483, 493, 515, 529, 544, 548, 555, 563, 569, 581, 586, 590, 595, 600, 604, 667, 669, 677, 680, 788, 794], "q = (1/2, 1/2, 0)": [52, 55, 57, 58, 60, 66, 68, 70, 72, 76, 79, 80, 82, 86, 91, 91, 99, 99, 108, 112, 112, 118, 127, 131, 137, 140, 144, 144, 146, 153, 154, 156, 157, 160, 163, 171, 182, 189, 195, 195, 225, 228, 242, 245, 253, 256, 273, 275, 283, 285, 292, 293, 304, 311, 314, 322, 329, 333, 344, 348, 355, 365, 368, 370, 375, 386, 392, 397, 404, 406, 413, 419, 424, 436, 444, 447, 450, 462, 471, 471, 481, 485, 491, 514, 534, 540, 542, 550, 561, 565, 584, 584, 593, 599, 602, 604, 667, 668, 676, 681, 798, 800]}, "dispersion_cm-1": {"(ζ, 0, 0)": {"ζ = 0": [0, 0, 0, 44, 50, 57, 58, 58, 61, 66, 71, 75, 77, 82, 83, 87, 89, "…", 652, 691, 708, 772, 817], "ζ = 1/4*": [26, 33, 46, 50, 55, 58, 59, 64, 70, 71, 73, 75, 78, 80, 83, "…", 648, 689, 707, 771, 818], "ζ = 1/2": [47, 49, 50, 54, 55, 58, 61, 66, 69, 73, 74, 74, 76, 78, 87, "…", 650, 686, 705, 771, 819]}, "(0, ζ, 0)": {"ζ = 0": [0, 0, 0, 44, 50, 57, 58, 58, 61, 66, 71, 75, 77, 82, 83, 87, 89, "…", 652, 691, 708, 772, 817], "ζ = 1/4*": [22, 30, 51, 53, 58, 58, 61, 64, 65, 68, 71, 74, 81, 86, 89, "…", 658, 686, 699, 780, 812], "ζ = 1/2": [42, 45, 49, 55, 58, 61, 62, 64, 69, 72, 80, 82, 86, 88, 98, "…", 670, 676, 683, 797, 800]}, "(0, 0, ζ)": {"ζ = 0": [0, 0, 0, 44, 50, 57, 58, 58, 61, 66, 71, 75, 77, 82, 83, 87, 89, "…", 652, 691, 708, 772, 817], "ζ = 1/4*": [12, 14, 37, 45, 51, 56, 58, 60, 63, 67, 70, 75, 77, 80, 81, "…", 649, 690, 708, 766, 815], "ζ = 1/2": [18, 21, 47, 48, 55, 56, 60, 62, 62, 73, 74, 75, 76, 80, 81, "…", 646, 689, 708, 760, 814]}}, "density_of_states": {"bin_width_cm-1": 50, "percent_of_modes": [2, 16, 11, 9, 4, 8, 8, 8, 8, 6, 5, 5, 3, 3, 0, 1, 1]}, "mean_frequency_cm-1": 310, "mean_frequency_by_element_cm-1": {"Bi": 102, "Ir": 196, "O": 407}, "debye_temperature_of_the_mean_frequency_K": 595, "widest_gap_cm-1": 48, "branch_groups": [{"branches": 100, "range_cm-1": [0, 708], "kinetic_energy_percent": {"O": 64, "Bi": 24, "Ir": 12}}, {"branches": 2, "range_cm-1": [756, 819], "kinetic_energy_percent": {"O": 98}}], "zero_point_energy_meV_per_atom": 57.7, "vibrational_free_energy_meV_per_atom": {"50 K": 57, "100 K": 55, "200 K": 42, "298 K": 21, "600 K": -80, "1000 K": -271}, "vibrational_entropy_J_per_K_mol_atoms": {"50 K": 2.7, "100 K": 7.6, "200 K": 16.7, "298 K": 24.0, "600 K": 39.4, "1000 K": 51.7}, "isochoric_heat_capacity_J_per_K_mol_atoms": {"50 K": 4.8, "100 K": 9.7, "200 K": 16.6, "298 K": 20.1, "600 K": 23.5, "1000 K": 24.4}, "isochoric_specific_heat_at_298_K_J_per_g_K": 0.244, "mean_on_site_force_constant_N_per_m": {"Bi": 166, "Ir": 625, "O": 181}, "rms_displacement_along_one_axis_at_298_K_Å": {"Bi": 0.08, "Ir": 0.058, "O": 0.091}, "rms_displacement_along_one_axis_at_0_K_Å": {"Bi": 0.031, "Ir": 0.026, "O": 0.058}, "rms_displacement_by_axis_at_298_K_Å": {"Bi": {"a": 0.082, "b": 0.081, "c": 0.079}, "Ir": {"a": 0.057, "b": 0.055, "c": 0.062}, "O": {"a": 0.084, "b": 0.088, "c": 0.101}}}, "ground_state": {"method": "r²SCAN", "program": "dft", "energy_above_hull_meV_per_atom": 17, "magnetic_order": "antiferromagnetic", "kind_of_order_is_decided_in_this_method": false}, "notes_on_the_results": {"notes": ["The zone's boundary is listed only where a wave doubles the cell. The softest mode there has 76% of its kinetic energy on Bi and 15% on Ir, and moves the atoms mostly along b. Bi moves furthest.", "It's calculated as a metal, without LO–TO splitting, so if the real crystal has a gap, the top of each band of modes may be too low.", "The forces are those of its calculated antiferromagnetic order at 0 K.", "The remaining notes are on the crystal's structure and ground state.", "The magnetic order is undecided, since the lowest states are too close to rank with confidence.", "Without a U, the gap in r²SCAN of a compound with moments on an open d shell can be several times too narrow.", "Spin–orbit coupling takes the ground state's largest spin moment from 0.41 to 0.27 μB."]}, "run_times": {"this_property": ["r²SCAN single point, 321 runs (spin-polarised): from 5.8 min (68 atoms, 64 k-points) to 96 min (136 atoms, 48 k-points) on 16 vCPUs (Intel Xeon), summing to 115 h.", "r²SCAN single point, 191 runs (136 atoms, spin-polarised): from 8.3 min to 48 min (both of those: 48 k-points) on 32 vCPUs, summing to 51 h.", "phonopy, phonon spectrum and thermal properties from given force constants (34 atoms): 5 s on 4 vCPUs (Intel Xeon).", "phonopy, phonon density of states from given force constants (34 atoms): 3 s on 4 vCPUs (Intel Xeon).", "phonopy, phonon dispersion from given force constants (34 atoms): 2 s on 4 vCPUs (Intel Xeon).", "Together these used 3478 vCPU-hours."]}}